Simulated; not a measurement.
{"formula": "FrPa2F11", "space_group": "Ibam", "property": "orbital make-up of the electronic states", "method": {"name": "r²SCAN, with Löwdin's projections of the states", "program": "our DFT code", "known_error": "In our tests on 61 crystals, our DFT code and VASP agreed within 0.05 eV on a centre and 1 point on a share nine times in ten, but another choice of orbitals often changes a share by 10 to 60% of itself, and typically moves a centre by 0.1 eV, or by 0.3 for an early metal's d and 0.7 for a metal's p."}, "notes": ["Our DFT code projects the states on free atoms' orbitals, made orthogonal by Löwdin's method, and our own script averages over energy, so counts and shares are approximate.", "A shell's centre is the mean energy of the middle 80% of its filled states, over all its element's atoms, and its marks are the means around their 10% and 90% points. Its count includes its share of the bonds, so a formally empty shell has one too.", "What a shell has below the lowest energy that is counted, as in the 2s bands of N, O and F, is left out, so its count can be short.", "Energies are from the valence-band top, and states are counted down to −12 eV. A shell may have gaps between its marks, so its centre is a mean and needn't be a level. Weight in a distant band can pull a mark far out, and the centre too.", "In reality the 5f states of Pa are much changed by spin–orbit coupling and by correlation, which are left out, so their figures are only a rough guide.", "The shares of the highest filled and the lowest empty state are means over any states that are degenerate with them. Those within 0.3 eV can differ, since a flatter band nearby can outweigh that state.", "The rest of the states lies in shells that aren't named, such as most elements' outer s, or in no orbital, as between the atoms. Most metals' empty p shells aren't projected on, so their neighbours' counts and shares take in part of that weight.", "The d shell of Pa is wide enough to take in part of the neighbours' states, so its weight in the filled states can be too high.", "The remaining notes are on the crystal's structure and ground state.", "Nearly all the compounds of Fr from which the hull is built are copies of like elements' compounds, so a missing competing phase is likelier than usual.", "Few compounds of Pa have been made, so a missing competing phase is likelier than usual.", "Where empty 5f levels set the gap, that in r²SCAN can be far narrower than a hybrid functional's, and we haven't tested it against measurement.", "With spin–orbit coupling a gap in r²SCAN is usually too narrow, so it needn't be nearer the real one than the gap without."], "values": {"filled_shells": {"Pa 6d": {"electrons_per_atom": 1.2, "centre_eV": -2.46, "lower_mark_eV": -3.3, "upper_mark_eV": -1.5}, "Pa 5f": {"electrons_per_atom": 1.3, "centre_eV": -1.44, "lower_mark_eV": -2.5, "upper_mark_eV": -0.4}, "F 2p": {"electrons_per_atom": 5.4, "centre_eV": -1.44, "lower_mark_eV": -2.9, "upper_mark_eV": -0.4}}, "shares_within_0.3_eV_of_the_valence_band_top_percent": {"F 2p": 80, "Pa 5f": 5, "the rest": 14}, "shares_within_0.3_eV_of_the_conduction_band_bottom_percent": {"Pa 5f": 96, "F 2p": 2, "the rest": 1}, "shares_of_the_highest_filled_state_percent": {"F 2p": 70, "Pa 5f": 6, "the rest": 23}, "shares_of_the_lowest_empty_state_percent": {"Pa 5f": 97, "F 2p": 1, "Pa 6d": 1, "the rest": 1}}, "structure": {"cell": {"a": 8.567, "b": 10.895, "c": 14.579}, "sites": [["Fr", "4a", 0, 0, 0.25], ["Pa", "8j", 0.1394, 0.3191, 0], ["F", "4d", 0.5, 0, 0], ["F", "8j", 0.1349, 0.7164, 0], ["F", "16k", 0.0931, 0.1993, 0.1072], ["F", "16k", 0.2523, 0.0792, 0.398]], "relaxed_in": "r²SCAN", "starting_structure": "a guess, made by putting other elements into another crystal's structure, with its cell estimated from like compounds, by learned potentials and a fit to DFT's volumes"}, "ground_state": {"method": "r²SCAN", "program": "our DFT code", "energy_above_hull_meV_per_atom": 5, "magnetic_order": "none"}, "run_times": {"this_property": ["Our DFT code, r²SCAN single point with density of states (28 atoms, 4×4×4 k-mesh, 9×9×9 k-mesh for the density of states): 87 s on 16 vCPUs (AMD EPYC)."]}}